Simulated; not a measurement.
{"material": "Fm-3m GeTe(100) on I-43d Th₃P₄(100)", "family": "junctions of semiconductors and insulators", "design": {"substrate": "Th3P4", "film": "GeTe Fm-3m", "fit": 1}, "method": "One abrupt interface between two stoichiometric slabs in vacuum, at 0 K, with the film strained to the substrate. Indices are on the axes of each space group's standard setting. Each crystal was relaxed beforehand in r²SCAN+rVV10 in VASP. The learned potential PET-MAD ranked its faces and endings, and with D3 chose the arrangement, and but for magnetic metals and some other magnets set the film's thinning and inner displacements and each slab's far face, which DFT holds as they are. r²SCAN+rVV10 in our DFT code (PAW, 480 eV, dipole correction) relaxed up to 6 Å on each side of the interface, and the same atoms of each slab alone, for up to three pairs of endings. The values are those of the pair with the highest work of separation less the cost of its two cuts, which is the potential's less what the bare slabs gain in DFT. Band edges are those of the unstrained bulk crystals in HSE06, plus any spin–orbit shift from r²SCAN in VASP, lined up by the atoms' potentials in each slab's middle, and followed to the interface along any field there.", "check_against_measurements": {"summary": "The valence offsets were compared with published measurements on 103 pairs, whatever face was measured, and the conduction offsets on 40, many of them derived from measured gaps. They were 0.91 and 0.93 eV off (root mean square). Half of the valence offsets were within 0.38 eV, but 19 missed by over 1 eV, and the worst by 3.9 eV. Sorted afterwards, those with a face that is said to be made neutral by a partly filled plane, or with a warning of a field, did no better than predicting no change, and those with a gap of over 6 eV were about 1.2 eV off. The work and the dipole are unchecked. About a fifth of the library was added after this comparison: most of its magnets, ordered alloys and semimetals, every crystal of over 24 atoms, and those with Pr, Nd or a noble gas.", "properties": {"valence offset": {"bar": "missed, with a mean error in a change of 0.92 eV, against a bar of 0.35 and 1.76 for predicting no change", "least_change_taken_as_resolved": "0.95 eV"}, "conduction offset": {"bar": "missed, with a mean error in a change of 0.70 eV, against a bar of 0.35 and 1.42 for predicting no change", "least_change_taken_as_resolved": "0.95 eV"}}}, "known_limit": "Our DFT code often warns that a k-mesh, which is shifted off Γ, lacks the crystal's symmetry. For 107 bulk crystals with that warning, the HSE06 gaps were within 0.1 eV of VASP's. Its effect on the slabs is untested.", "warnings": ["Spin–orbit coupling may close or invert GeTe's gap, which these edges don't allow for, so they may be out by a few tenths of an eV.", "Nothing tests how far the two crystals would react in time, or whether this interface could be grown. Other faces, endings or oxygen contents can give very different values."], "caution": "Some of these results are doubtful; see the notes after them.", "substrate": {"formula": "Th3P4", "space_group": "I-43d", "lattice_lengths_A": [8.649, 8.649, 8.649], "face": "(100)", "cells_in_the_ending": 1, "outer_planes_before_relaxing": "Th, P₂ at 0.7 Å, Th at 1.1 Å, P₂ at 1.5 Å (the cut goes through a plane of Th₂, and leaves it partly filled, with Th)", "on_the_relaxed_bare_face": "each element's outermost atom lies at a depth of 0.0 Å for Th and 0.2 Å for P", "hse06_gap_eV": 0.55, "r2scan_rvv10_gap_without_spin_orbit_coupling_eV": 0.49, "spin_orbit_coupling_included": true, "bare_ionisation_energy_eV": 3.92, "bare_electron_affinity_eV": 3.38}, "film": {"formula": "GeTe", "space_group": "Fm-3m", "lattice_lengths_A": [5.945, 5.945, 5.945], "face": "(100)", "cells_in_the_ending": 1, "outer_planes_before_relaxing": "GeTe, GeTe at 3.0 Å", "on_the_relaxed_bare_face": "each element's outermost atom lies at a depth of 0.0 Å for Te and 0.2 Å for Ge", "note": "The lattice lengths are the unstrained crystal's, and the bare levels the strained film's.", "hse06_gap_eV": 0.28, "r2scan_rvv10_gap_without_spin_orbit_coupling_eV": 0.12, "spin_orbit_coupling_included": true, "bare_ionisation_energy_eV": 4.39, "bare_electron_affinity_eV": 4.11}, "fit": "4 cells of GeTe(100) on 1 of Th₃P₄(100), with [01-1] along [001], in 74.8 Å² and 141 atoms; the film is strained by +2.9% and +2.9% in the plane and −0.1% along its normal", "values": {"valence_offset_eV": 0.19, "conduction_offset_eV": -0.08, "work_of_separation_J_per_m2": 0.94, "shortest_distance_across_A": 2.42, "interface_dipole_eV": 0.66, "alignment": "between types I and II, as the two conduction edges are nearly level"}, "standard_errors": {}, "definitions": {"valence_offset_eV": "The film's valence edge less the substrate's.", "conduction_offset_eV": "The film's conduction edge less the substrate's.", "work_of_separation_J_per_m2": "The energy to part the interface into two relaxed slabs, with the film still strained.", "shortest_distance_across_A": "The shortest distance between an atom of the substrate and one of the film.", "interface_dipole_eV": "How far joining raises the film's levels against the substrate's, from where a common vacuum level puts them."}, "search": ["the learned potential PET-MAD, with D3's dispersion, relaxed 32 placings, and has a work of separation of 1.03 J/m² for this one", "Th₃P₄ ends, before relaxing and in one cell of its face, in Th, P₂ at 0.7 Å, Th at 1.1 Å, P₂ at 1.5 Å (the cut goes through a plane of Th₂, and leaves it partly filled, with Th)", "GeTe ends, before relaxing and in one cell of its face, in GeTe, GeTe at 3.0 Å"], "other_endings": [], "bonding": "shortest distance across 2.42 Å (Ge–P, the film's atom first); contacts within 1.17 times their covalent radii and 0.7 Å of both atoms' shortest: Ge–P 2.7 per nm² at 2.42–2.46 Å, Ge–Th 1.3 per nm² at 3.06 Å, Te–Th 8.0 per nm² at 3.25–3.93 Å", "structure": {"cell_A": [[8.649, 0.0, 0.0], [0.0, 8.649, 0.0], [0.0, 0.0, 60.48]], "symbols": "Th P P Th P P Th Th P P Th P P Th Th P P Th P P Th Th P P Th P P Th Th P P Th P P Th Th P P Th P P Th Th P P Th P P Th Th P P Th P P Th Th P P Th P P Th Th P P Th P P Th Th P P Th P P Th Ge Te Ge Te Ge Te Ge Te Ge Te Ge Te Ge Te Ge Te Ge Te Ge Te Ge Te Ge Te Ge Te Ge Te Ge Te Ge Te Ge Te Ge Te Ge Te Ge Te Ge Te Ge Te Ge Te Ge Te Ge Te Ge Te Ge Te Ge Te Ge Te Ge Te Ge Te Ge Te", "substrate_atoms": 77, "positions_from_the_learned_potential_A": [[4.01, 1.07, 6.97], [1.47, 1.74, 7.34], [3.3, 7.07, 7.14], [2.15, 4.5, 7.94], [8.04, 4.97, 8.22], [4.91, 3.61, 8.05], [7.56, 2.2, 8.84], [5.56, 6.39, 8.8], [7.95, 8.01, 9.46], [4.98, 0.6, 9.51], [2.08, 8.62, 9.85], [1.49, 2.85, 10.35], [2.86, 5.87, 10.33], [8.64, 5.42, 11.01], [4.31, 3.22, 10.98], [5.81, 5.82, 11.62], [7.16, 2.82, 11.62], [6.49, 8.65, 12.04], [3.65, 0.68, 12.46], [0.68, 7.97, 12.46], [3.24, 6.49, 13.13], [1.08, 2.16, 13.13], [3.65, 3.65, 13.81], [0.68, 5.0, 13.81], [6.49, 4.32, 14.22], [5.81, 7.17, 14.62], [7.17, 1.48, 14.62], [4.32, 1.08, 15.3], [0.0, 7.57, 15.3], [1.48, 1.48, 15.98], [2.84, 7.17, 15.98], [2.16, 4.32, 16.38], [7.97, 5.0, 16.78], [5.0, 3.65, 16.78], [7.57, 2.16, 17.46], [5.41, 6.49, 17.46], [7.97, 7.97, 18.14], [5.0, 0.68, 18.14], [2.16, 0.0, 18.54], [1.48, 2.84, 18.94], [2.84, 5.81, 18.94], [0.0, 5.41, 19.62], [4.32, 3.24, 19.62], [5.81, 5.81, 20.3], [7.17, 2.84, 20.3], [6.49, 0.0, 20.7], [3.65, 0.68, 21.11], [0.68, 7.97, 21.11], [3.24, 6.49, 21.78], [1.08, 2.16, 21.78], [3.65, 3.65, 22.46], [0.68, 5.0, 22.46], [6.49, 4.32, 22.87], [5.81, 7.17, 23.27], [7.17, 1.48, 23.27], [4.32, 1.08, 23.95], [0.0, 7.57, 23.95], [1.48, 1.48, 24.62], [2.84, 7.17, 24.62], [2.15, 4.32, 25.03], [8.0, 5.0, 25.49], [4.96, 3.65, 25.5], [7.56, 2.16, 26.12], [5.42, 6.48, 26.08], [7.99, 8.0, 26.76], [4.97, 0.71, 26.72], [2.2, 8.64, 27.2], [1.49, 2.81, 27.61], [2.77, 5.88, 27.47], [0.03, 5.36, 28.34], [4.28, 3.53, 28.39], [5.84, 5.91, 28.86], [7.11, 2.78, 28.96], [6.25, 8.64, 29.22], [3.62, 1.01, 29.73], [0.38, 7.9, 29.64], [0.9, 1.92, 30.3], [7.02, 1.51, 53.36], [4.85, 3.33, 53.51], [4.86, 3.63, 50.71], [7.02, 1.18, 50.61], [7.02, 1.35, 47.46], [4.86, 3.51, 47.46], [4.86, 3.51, 44.49], [7.02, 1.35, 44.49], [7.02, 1.35, 41.52], [4.86, 3.51, 41.52], [4.86, 3.51, 38.55], [7.02, 1.35, 38.55], [6.88, 1.51, 35.66], [4.93, 3.43, 35.51], [4.52, 2.53, 31.45], [6.83, 0.94, 32.36], [2.69, 1.51, 53.36], [0.53, 3.33, 53.51], [0.53, 3.63, 50.71], [2.7, 1.18, 50.61], [2.7, 1.35, 47.46], [0.53, 3.51, 47.46], [0.53, 3.51, 44.49], [2.7, 1.35, 44.49], [2.7, 1.35, 41.52], [0.53, 3.51, 41.52], [0.53, 3.51, 38.55], [2.7, 1.35, 38.55], [2.44, 1.28, 35.62], [0.53, 3.37, 35.45], [0.19, 3.54, 32.75], [2.67, 1.01, 32.82], [7.02, 5.84, 53.36], [4.85, 7.66, 53.51], [4.86, 7.95, 50.71], [7.02, 5.51, 50.61], [7.02, 5.68, 47.46], [4.86, 7.84, 47.46], [4.86, 7.84, 44.49], [7.02, 5.68, 44.49], [7.02, 5.68, 41.52], [4.86, 7.84, 41.52], [4.86, 7.84, 38.55], [7.02, 5.68, 38.55], [6.77, 5.53, 35.38], [4.87, 7.65, 35.4], [4.73, 7.68, 32.62], [6.93, 5.38, 32.45], [2.69, 5.84, 53.36], [0.53, 7.66, 53.51], [0.53, 7.95, 50.71], [2.7, 5.51, 50.61], [2.7, 5.68, 47.46], [0.53, 7.84, 47.46], [0.53, 7.84, 44.49], [2.7, 5.68, 44.49], [2.7, 5.68, 41.52], [0.53, 7.84, 41.52], [0.53, 7.84, 38.55], [2.7, 5.68, 38.55], [2.6, 5.87, 35.72], [0.64, 7.78, 35.57], [0.48, 7.24, 31.98], [2.15, 4.85, 30.98]], "relaxed_positions_A": [[4.01, 1.07, 6.97], [1.47, 1.74, 7.34], [3.3, 7.07, 7.14], [2.15, 4.5, 7.94], [8.04, 4.97, 8.22], [4.91, 3.61, 8.05], [7.56, 2.2, 8.84], [5.56, 6.39, 8.8], [7.95, 8.01, 9.46], [4.98, 0.6, 9.51], [2.08, 8.62, 9.85], [1.49, 2.85, 10.35], [2.86, 5.87, 10.33], [8.64, 5.42, 11.01], [4.31, 3.22, 10.98], [5.81, 5.82, 11.62], [7.16, 2.82, 11.62], [6.49, 8.65, 12.04], [3.65, 0.68, 12.46], [0.68, 7.97, 12.46], [3.24, 6.49, 13.13], [1.08, 2.16, 13.13], [3.65, 3.65, 13.81], [0.68, 5.0, 13.81], [6.49, 4.32, 14.22], [5.81, 7.17, 14.62], [7.17, 1.48, 14.62], [4.32, 1.08, 15.3], [0.0, 7.57, 15.3], [1.48, 1.48, 15.98], [2.84, 7.17, 15.98], [2.16, 4.32, 16.38], [7.97, 5.0, 16.78], [5.0, 3.65, 16.78], [7.57, 2.16, 17.46], [5.41, 6.49, 17.46], [7.97, 7.97, 18.14], [5.0, 0.68, 18.14], [2.16, 0.0, 18.54], [1.48, 2.84, 18.94], [2.84, 5.81, 18.94], [0.0, 5.41, 19.62], [4.32, 3.24, 19.62], [5.81, 5.81, 20.3], [7.17, 2.84, 20.3], [6.49, 0.0, 20.7], [3.65, 0.68, 21.11], [0.68, 7.97, 21.11], [3.24, 6.49, 21.78], [1.08, 2.16, 21.78], [3.65, 3.65, 22.46], [0.68, 5.0, 22.46], [6.49, 4.32, 22.87], [5.81, 7.17, 23.27], [7.17, 1.48, 23.27], [4.32, 1.08, 23.95], [0.0, 7.57, 23.95], [1.48, 1.48, 24.62], [2.84, 7.17, 24.62], [2.14, 4.32, 25.02], [7.98, 5.0, 25.47], [5.0, 3.62, 25.45], [7.56, 2.14, 26.14], [5.4, 6.48, 26.09], [7.98, 7.97, 26.79], [4.96, 0.71, 26.76], [2.19, 8.6, 27.18], [1.48, 2.81, 27.63], [2.81, 5.83, 27.51], [0.02, 5.35, 28.32], [4.31, 3.45, 28.28], [5.86, 5.86, 28.87], [7.11, 2.77, 29.05], [6.26, 8.6, 29.21], [3.65, 1.04, 29.82], [0.41, 7.88, 29.69], [0.89, 1.93, 30.3], [7.1, 1.44, 53.35], [4.93, 3.25, 53.49], [4.94, 3.55, 50.7], [7.1, 1.1, 50.59], [7.1, 1.27, 47.45], [4.94, 3.44, 47.45], [4.94, 3.44, 44.48], [7.1, 1.27, 44.48], [7.1, 1.27, 41.51], [4.94, 3.44, 41.51], [4.94, 3.44, 38.54], [7.1, 1.27, 38.54], [6.95, 1.52, 35.66], [4.95, 3.4, 35.58], [4.68, 2.51, 31.5], [6.79, 0.93, 32.47], [2.77, 1.44, 53.35], [0.61, 3.25, 53.49], [0.61, 3.55, 50.7], [2.78, 1.1, 50.59], [2.78, 1.27, 47.45], [0.61, 3.44, 47.45], [0.61, 3.44, 44.48], [2.78, 1.27, 44.48], [2.78, 1.27, 41.51], [0.61, 3.44, 41.51], [0.61, 3.44, 38.54], [2.78, 1.27, 38.54], [2.42, 1.23, 35.59], [0.53, 3.36, 35.47], [0.19, 3.62, 32.76], [2.68, 1.07, 32.87], [7.1, 5.76, 53.35], [4.93, 7.58, 53.49], [4.94, 7.87, 50.7], [7.1, 5.43, 50.59], [7.1, 5.6, 47.45], [4.94, 7.76, 47.45], [4.94, 7.76, 44.48], [7.1, 5.6, 44.48], [7.1, 5.6, 41.51], [4.94, 7.76, 41.51], [4.94, 7.76, 38.54], [7.1, 5.6, 38.54], [6.78, 5.53, 35.37], [4.87, 7.64, 35.45], [4.68, 7.79, 32.65], [6.94, 5.44, 32.52], [2.77, 5.76, 53.35], [0.61, 7.58, 53.49], [0.61, 7.87, 50.7], [2.78, 5.43, 50.59], [2.78, 5.6, 47.45], [0.61, 7.76, 47.45], [0.61, 7.76, 44.48], [2.78, 5.6, 44.48], [2.78, 5.6, 41.51], [0.61, 7.76, 41.51], [0.61, 7.76, 38.54], [2.78, 5.6, 38.54], [2.65, 5.86, 35.73], [0.63, 7.73, 35.64], [0.59, 7.16, 31.99], [2.13, 4.9, 31.21]], "largest_force_eV_per_A": 0.037}, "notes_on_the_results": {"warnings": ["Th₃P₄'s bare levels, and so the dipole, are those of its partly filled plane, and may be far from a real surface's. So may the line-up, where the crystals hardly bond.", "In the slab of GeTe, the elements' potentials have shifted from the bulk's by amounts that differ by 0.27 eV, and their mean places its edges.", "The joined cell has rearranged, moving an atom of Te in GeTe by 1.7 Å, and another search could end elsewhere."]}, "run_times": ["structure search with the learned potential PET-MAD and D3 (141 atoms): 227 s on 16 vCPUs (AMD EPYC).", "r²SCAN+rVV10 potentials and edges of a bulk crystal in our DFT code, 2 runs (2 to 14 atoms): 3 to 12 s each on 16 vCPUs (AMD EPYC).", "HSE06 band edges of a bulk crystal in our DFT code, 2 runs (2 to 14 atoms): 5 to 38 s each on 16 vCPUs (AMD EPYC).", "r²SCAN+rVV10 relaxation of a slab in our DFT code, 3 runs (64 to 141 atoms): 73 to 596 s each on 16 vCPUs (AMD EPYC, Intel Xeon).", "r²SCAN+rVV10 single point of a slab in our DFT code (141 atoms): 301 s on 60 vCPUs (Intel Xeon).", "r²SCAN+rVV10 single point of a slab in our DFT code, 2 runs (64 to 77 atoms): 112 to 121 s each on 16 vCPUs (Intel Xeon)."]}